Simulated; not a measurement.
{"film": "amorphous In–Ti oxide (In:Ti = 5:1)", "defect": "an oxygen vacancy", "series": "Oxygen vacancies in amorphous In–Ti oxide (In:Ti = 5:1), from site to site", "method": "Plane-wave PAW DFT in our DFT code, at the one k-point (¼, ¼, ¼) and at the film's own fixed lattice. r²SCAN found the structures, with the middle of a smooth cutoff at 330 eV in the searches and then at 540 eV. HSE06, DD-PBE0 and HISS are single points at those structures, at 510 eV. DD-PBE0 has 1/ε∞ = 0.24 of exact exchange, by the film's calculated ε∞, and HISS is a double range-separated hybrid. An even number of electrons was relaxed without spin, and then tested for a lower magnetic state in r²SCAN, but in the hybrids' single points only at saddles with a narrow gap, and where Ti has about a fifth or more of r²SCAN's highest filled level. \"HSE06, relaxed\" is no single point, but has each structure converged again in HSE06. At each charge DFT relaxed starting structures about the site, and for a full shell that stayed there a learned potential proposed more. The lowest form at the site was taken, which needn't be the lowest in the cell. Where hops were searched, it then settled, step by step, into any lower minimum that it reaches with its electrons kept, either over less than 0.2 eV or, if that minimum is no hop away, by a way no higher than its lowest hop. Values are for the settled form unless they say otherwise. No search was made for single electrons on one or two Ti ions, which r²SCAN may not hold. A vacancy lies at that O site of the perfect film which is left over when all O are matched to those by the least movement, so it can move while trapped electrons stay on some of the same metals. An ionised one often settles at another site, and its main level then includes that move. Annealing, which wasn't done, would let an ionised one find lower sites and the glass close up further about it, and so raise its levels. Where no other start held two electrons, some moved metals or an O by 1 to 3 Å to make room for them, and how fast such a form arises is unknown. A hop moves an O or H by over 1.5 Å to another site, or changes what an H is bonded to. It keeps any trapped electrons at every minimum and saddle on its way, and in r²SCAN has a barrier back of at least 0.15 eV. Its barrier is r²SCAN's highest saddle over the start, with no zero-point energy or correction for images. Where it has several, those within 0.1 eV of that one were tested too, and some lower ones, as where its prefactor is large. Its rate adds the waiting time over any of them that lengthens the wait by a quarter or more in some method. An untested one may still be the slowest. A rate is along that one way, and counts no time in any minimum but the start. A hop's end may fall further. A single hop may be undone, so these aren't the activation energies of diffusion. Climbing-image nudged elastic bands (NEBs) ran towards the likeliest neighbouring minima. A saddle was sought at each hump, and any that converged was relaxed down both sides, until saddles, or NEBs with no hump, joined the two ends, or a few rounds had run. The lowest hops found are given, with each sort of end in turn. Rates are from harmonic transition-state theory with quantum modes and no thermal expansion, times Skodje and Truhlar's tunnelling factor for a parabolic barrier. A prefactor is one saddle's rate divided by exp(−barrier/kT), so it includes the zero-point energy, which the barrier leaves out. Every method's rate has r²SCAN's prefactor, in which any other mode within 15 cm⁻¹ of zero counts as 15. The modes are the whole cell's, at the lower cutoff. Structures and charges are r²SCAN's. A metal counts as bonded to O and to H within 2.65 and 2.45 Å for In and 2.55 and 2.3 Å for Ti. A bond to O is broken or made if it passes that by 0.15 Å on both sides. Coordinates are in Å from the O, the vacant site, the H or the middle of two H.", "film's_making": "The film is modelled by 6 cubic and periodic cells of 155 atoms, with no surface and no hydrogen of their own. They're fully oxidised (In at +3, Ti at +4), so no cation dopes them, and they have no carriers. A learned potential cooled each from a melt, at 30 K/ps from 1,900 to 700 K, at no pressure. Its cations began mixed at random, and cells so small can't show whether they would separate. 1 more of this film's cells was dropped for beginning to crystallise. r²SCAN relaxed the cells to zero pressure, though a cube keeps a shear stress, mostly of 1 to 2 GPa, and aged them: it put a vacancy (neutral, and +2) or a proton at each O, or a hydride beside each metal atom, relaxed, undid that and relaxed again, and kept forms that were over 0.04 eV lower with no O–O or metal–metal bond. A wider search can still find lower ones. A sputtered or ALD film isn't made so, and its structure may differ.", "known_errors": "A random sample of defects was repeated, across some tens of amorphous oxides of In or Sn with various other cations. At the same structures, 55 r²SCAN barriers differed in VASP by 0.04 eV (root mean square; 5% of their mean). Against the RPA at the same structures, 227 barriers differed by 14% of their mean in r²SCAN, 8% in HSE06, 7% in DD-PBE0 and 18% in HISS (root mean squares). On average r²SCAN's were 7% lower, and HISS's 7% higher. The following tests are of the same methods in amorphous In–Ga–Zn oxides, and not in this film. At 34 sites r²SCAN's search was repeated with twice the effort and another seed. Of their 50 lowest barriers, 37 stayed within 0.05 eV. The rest moved by a median of 24%, and three several-fold, mostly as the defect began in another form. At the full cutoff and with opposite finite differences, 12 hops' r²SCAN prefactors moved by 0.08 of a decade (root mean square; 20%), but the harmonic approximation itself wasn't tested. Converged again in cells eight times as large, in r²SCAN at the lower cutoff, 61 barriers moved by 0.10 eV (root mean square; 12% of their mean), and most where the defect rearranges the film widely. Nine more had saddles whose filled level lay over r²SCAN's conduction edge or within 0.3 eV of it, and at least four of those ionised. Even with their electrons kept at the defect, the nine fell by 25% on average (17% in HSE06 at those structures), and two by over 75%. ", "lab_check": "Nothing that this method gives for defects in this film has been checked against measurements. Against six measured amorphous oxides with Sn or Mg, HSE06's gaps were on average 31% too narrow, and HISS's and DD-PBE0's 12 and 15% off (root mean squares). What follows is of the same method in oxides of In, Ga and Zn alone. We found no measured barrier or rate that is known to be this defect's, so these values are unchecked. Models of films' anneals and transistors' drift that were built on like calculations have missed their tests against measurements.", "cell": {"atoms": "In50 Ti10 O95", "side_Å": 12.64, "film's_density_g/cm³": 6.37}, "site": "cell 1, site 152 (In3), an O that was chosen at random, apart from its cell's others", "charges": [{"charge": "+2", "start": {"vacant_O_site_in_the_perfect_film,_which_isn't_the_chosen_one": {"its_metals_(and_how_many_O_each_has)": "Ti at 1.81 Å (6 O), In at 2.18 Å (5 O), In at 2.20 Å (6 O)", "Bader_charge_e": -1.2, "electron's_potential_energy_over_the_mean_at_O_eV": 0.4}}, "search": "25 relaxations at neighbouring places, 58 NEBs and 65 saddles", "hops": [{"hop": "the vacancy moves", "saddles_on_the_way": 3, "film's_change": {"furthest_move": "O by 2.38 Å", "move_over_0.5_Å": "3 O, 3 In and 1 Ti", "bonds_broken": "8 In–O", "bonds_made": "7 In–O"}, "saddle": {"its_unstable_mode_moves_most": "In", "moving_O's_metals": "Ti at 1.84 Å (5 O), In at 2.29 Å (5 O)", "atoms_within_3.5_Å_of_the_moving_O_xyz": "O 0.00 0.00 0.00; Ti 1.34 0.44 -1.18; In -1.79 1.43 0.02; O -0.85 1.74 1.89; O 0.44 -0.19 -2.68; In 0.23 -0.06 2.75; O 1.47 2.32 -0.44; O 2.82 -0.65 -0.96; In -0.23 -3.13 0.02; O -3.31 0.06 -0.40; O -2.19 -2.61 -0.42; O -1.95 2.04 -2.04; O 1.71 1.36 2.73", "imaginary_wavenumber_cm⁻¹": 67}, "end": {"metals_about_the_emptied_site": "In2Ti"}, "end_over_the_start_eV": {"r²SCAN": 0.38, "HSE06": 0.27, "DD-PBE0": 0.28, "HISS": 0.14, "HSE06, relaxed": 0.3}, "barrier_eV": {"r²SCAN": 0.69, "HSE06": 0.66, "DD-PBE0": 0.66, "HISS": 0.71, "HSE06, relaxed": 0.7}, "barrier's_range_across_methods": {"eV": 0.05, "percent_of_their_mean": 7}, "zero-point_change_eV": 0.01, "rates": {"100 °C": {"prefactor_THz": 4.3, "log10_of_the_rate_per_second": {"r²SCAN": 3.3, "HSE06": 3.7, "DD-PBE0": 3.7, "HISS": 3.0, "HSE06, relaxed": 3.2}, "range_in_decades": 0.7}, "250 °C": {"prefactor_THz": 4.9, "log10_of_the_rate_per_second": {"r²SCAN": 6.0, "HSE06": 6.3, "DD-PBE0": 6.3, "HISS": 5.9, "HSE06, relaxed": 6.0}, "range_in_decades": 0.5}, "400 °C": {"prefactor_THz": 5.2, "log10_of_the_rate_per_second": {"r²SCAN": 7.5, "HSE06": 7.8, "DD-PBE0": 7.8, "HISS": 7.4, "HSE06, relaxed": 7.5}, "range_in_decades": 0.4}}}, {"hop": "the vacancy moves", "saddles_on_the_way": 3, "at_the_highest": "a rearrangement on the way", "film's_change": {"furthest_move": "O by 1.83 Å", "move_over_0.5_Å": "4 O and 1 In", "bonds_broken": "5 In–O", "bonds_made": "4 In–O"}, "saddle": {"its_unstable_mode_moves_most": "O", "moving_O's_metals": "In at 2.01 Å (5 O), In at 2.03 Å (6 O), In at 2.61 Å (6 O)", "atoms_within_3.5_Å_of_the_moving_O_xyz": "O 0.00 0.00 0.00; In -1.75 -0.52 -0.83; In 1.66 0.35 1.12; In 1.05 1.71 -1.67; O -0.94 2.29 -1.30; O 2.62 -0.60 -0.75; O -2.72 0.16 0.93; O 1.65 2.41 0.29; In -1.38 0.64 2.51; O 0.64 1.23 2.88; O -1.48 -0.23 -2.87; O 2.09 -1.32 2.23; O -1.49 2.63 1.69", "imaginary_wavenumber_cm⁻¹": 166}, "end": {"metals_about_the_emptied_site": "In2Ti"}, "end_over_the_start_eV": {"r²SCAN": 0.9, "HSE06": 0.75, "DD-PBE0": 0.75, "HISS": 0.72, "HSE06, relaxed": 0.73}, "barrier_eV": {"r²SCAN": 1.08, "HSE06": 0.94, "DD-PBE0": 0.94, "HISS": 0.89, "HSE06, relaxed": 0.91}, "barrier's_range_across_methods": {"eV": 0.19, "percent_of_their_mean": 20}, "zero-point_change_eV": 0.04, "rates": {"100 °C": {"prefactor_THz": 2.2, "log10_of_the_rate_per_second": {"r²SCAN": -2.2, "HSE06": -0.3, "DD-PBE0": -0.3, "HISS": 0.4, "HSE06, relaxed": 0.1}, "range_in_decades": 2.6}, "250 °C": {"prefactor_THz": 3.0, "log10_of_the_rate_per_second": {"r²SCAN": 2.1, "HSE06": 3.5, "DD-PBE0": 3.4, "HISS": 3.9, "HSE06, relaxed": 3.7}, "range_in_decades": 1.8}, "400 °C": {"prefactor_THz": 3.3, "log10_of_the_rate_per_second": {"r²SCAN": 4.4, "HSE06": 5.5, "DD-PBE0": 5.5, "HISS": 5.9, "HSE06, relaxed": 5.7}, "range_in_decades": 1.4}}}, {"hop": "the vacancy moves", "saddles_on_the_way": 3, "at_the_highest": "a rearrangement on the way", "film's_change": {"furthest_move": "O by 2.11 Å", "move_over_0.5_Å": "13 O and 2 In", "bonds_broken": "10 In–O and 2 Ti–O", "bonds_made": "12 In–O and 1 Ti–O"}, "saddle": {"its_unstable_mode_moves_most": "O", "moving_O's_metals": "In at 2.14 Å (6 O), In at 2.18 Å (5 O), Ti at 2.20 Å (6 O)", "atoms_within_3.5_Å_of_the_moving_O_xyz": "O 0.00 0.00 0.00; In -0.14 -0.81 1.98; In 1.08 1.83 0.46; Ti -2.08 0.71 -0.09; O -0.95 2.35 0.07; O -2.25 -0.09 1.50; O 1.11 0.82 2.47; In 2.76 -0.81 0.42; O -2.37 -1.00 -1.46; O -0.89 -2.63 1.28; In -1.39 -2.68 -0.67; O -0.27 0.42 -3.24; O 3.09 1.36 -0.19; O -0.09 -2.47 -2.31; O 2.77 -0.43 -1.90; O 1.93 -1.81 2.21", "imaginary_wavenumber_cm⁻¹": 99}, "end": {"metals_about_the_emptied_site": "In4"}, "end_over_the_start_eV": {"r²SCAN": 0.54, "HSE06": 0.67, "DD-PBE0": 0.66, "HISS": 0.82}, "barrier_eV": {"r²SCAN": 1.14, "HSE06": 1.39, "DD-PBE0": 1.37, "HISS": 1.64, "HSE06, relaxed": 1.39}, "barrier's_range_across_methods": {"eV": 0.5, "percent_of_their_mean": 36}, "zero-point_change_eV": -0.08, "other_saddles_that_slow_it": [{"over_r²SCAN's_highest_eV": {"r²SCAN": 0.0, "HSE06": -0.1, "DD-PBE0": -0.09, "HISS": -0.18}, "imaginary_wavenumber_cm⁻¹": 89, "zero-point_change_eV": -0.05, "prefactor_THz": {"100 °C": 54.0, "250 °C": 46.0, "400 °C": 43.0}}], "rates": {"100 °C": {"prefactor_THz": 99.0, "log10_of_the_rate_per_second": {"r²SCAN": -1.8, "HSE06": -4.8, "DD-PBE0": -4.5, "HISS": -8.2, "HSE06, relaxed": -4.8}, "range_in_decades": 6.3}, "250 °C": {"prefactor_THz": 75.0, "log10_of_the_rate_per_second": {"r²SCAN": 2.5, "HSE06": 0.4, "DD-PBE0": 0.6, "HISS": -1.9, "HSE06, relaxed": 0.4}, "range_in_decades": 4.4}, "400 °C": {"prefactor_THz": 67.0, "log10_of_the_rate_per_second": {"r²SCAN": 4.9, "HSE06": 3.3, "DD-PBE0": 3.5, "HISS": 1.5, "HSE06, relaxed": 3.3}, "range_in_decades": 3.4}}, "notes": ["At the end, relaxing in HSE06 led to another structure, with a move of 1.2 Å, so that has no value.", "Its rates count the other saddle given too, while the barrier and the prefactor beside them are those of r²SCAN's highest alone. A height over it is from single points at both saddles, as the search left them, with spin tested only at a narrow gap. Relaxed HSE06 takes HSE06's."]}], "notes": ["It also shifts to and from a neighbouring place, over less than 0.2 eV and with too low a barrier back to count as a hop."]}, {"charge": "0", "start": {"vacant_O_site_in_the_perfect_film": {"its_metals_(and_how_many_O_each_has)": "In at 2.12 Å (6 O), In at 2.14 Å (6 O), In at 2.15 Å (6 O)", "Bader_charge_e": -1.26, "electron's_potential_energy_over_the_mean_at_O_eV": 0.04}, "trapped_electrons": {"of_the_highest_filled_level": "In with 4 O has 37% (and gains 0.95 e)"}}, "search": "14 relaxations at neighbouring places, 22 NEBs and 26 saddles", "ionising": "It can give electrons to the conduction band. In r²SCAN the lowest such way found has its top 0.54 eV over the start. That is only an upper bound, and has no rate, since the band lies well over its true edge at this k-point. That way is lower than any hop that was found at this charge, so in r²SCAN it would probably ionise first.", "hops": [{"hop": "the vacancy moves", "saddles_on_the_way": 4, "film's_change": {"furthest_move": "O by 2.50 Å", "move_over_0.5_Å": "11 O, 3 Ti and 2 In", "bonds_broken": "7 In–O and 2 Ti–O", "bonds_made": "6 In–O and 2 Ti–O"}, "saddle": {"its_unstable_mode_moves_most": "O", "moving_O's_metals": "Ti at 1.73 Å (4 O), In at 2.11 Å (5 O)", "atoms_within_3.5_Å_of_the_moving_O_xyz": "O 0.00 0.00 0.00; Ti -0.75 -1.55 -0.21; In 0.74 1.82 -0.77; O -0.92 -1.94 1.59; O -0.82 2.44 0.88; O -1.73 -1.30 -1.79; O 0.36 -2.79 -0.91; In -2.56 1.16 0.94; O 2.01 0.77 -2.16; O -0.42 1.74 -2.59; O 3.08 -1.20 -0.44; O -2.74 1.56 -1.10; In 2.82 -0.99 1.70; O -3.35 -0.82 0.58", "imaginary_wavenumber_cm⁻¹": 68}, "end": {"trapped_electrons": {"of_the_highest_filled_level": "In with 5 O has 16% (and gains 0.50 e), In with 5 O has 15% (and gains 0.46 e)", "closest_of_those_metals": "In–In at 2.94 Å, against 3.65 in the perfect film"}, "metals_about_the_emptied_site": "In2Ti2"}, "end_over_the_start_eV": {"r²SCAN": 0.63, "HSE06": 0.89, "DD-PBE0": 0.87, "HISS": 1.18, "HSE06, relaxed": 0.89}, "barrier_eV": {"r²SCAN": 1.16, "HSE06": 1.36, "DD-PBE0": 1.34, "HISS": 1.59, "HSE06, relaxed": 1.37}, "barrier's_range_across_methods": {"eV": 0.43, "percent_of_their_mean": 32}, "zero-point_change_eV": -0.09, "rates": {"100 °C": {"prefactor_THz": 160.0, "log10_of_the_rate_per_second": {"r²SCAN": -1.4, "HSE06": -4.2, "DD-PBE0": -4.0, "HISS": -7.3, "HSE06, relaxed": -4.3}, "range_in_decades": 5.8}, "250 °C": {"prefactor_THz": 110.0, "log10_of_the_rate_per_second": {"r²SCAN": 2.9, "HSE06": 0.9, "DD-PBE0": 1.1, "HISS": -1.2, "HSE06, relaxed": 0.9}, "range_in_decades": 4.2}, "400 °C": {"prefactor_THz": 99.0, "log10_of_the_rate_per_second": {"r²SCAN": 5.3, "HSE06": 3.8, "DD-PBE0": 3.9, "HISS": 2.1, "HSE06, relaxed": 3.8}, "range_in_decades": 3.2}}}], "notes": ["The search went on past any minimum in which its electrons stayed on the same two metals, or in the same lone pair of a Sn, Sb or Ge, and counted that as its own site."]}], "note_on_the_runs": "A run of rough relaxations has up to four, with the time of all and the steps of the longest.", "run_times": ["rough r²SCAN relaxations of a search, in our DFT code, 14 runs (154 atoms): 186 to 1,298 s each on 4 vCPUs (AMD EPYC, Intel Xeon).", "rough r²SCAN bands, with their saddles and descents, in our DFT code, 80 runs (154 atoms): 168 to 6,644 s each on 4 vCPUs (AMD EPYC, AMD EPYC 9755, Intel Xeon).", "r²SCAN saddle search and single point, in our DFT code, 5 runs (154 atoms): 272 to 1,244 s each on 8 vCPUs (AMD EPYC, Intel Xeon).", "single points in HSE06, DD-PBE0, HISS, with the search for lower states, in our DFT code, 8 runs (154 atoms): 43 to 115 s each on one H100.", "HSE06 saddle search and single point, in our DFT code, 4 runs (154 atoms): 30 to 52 s each on one H100.", "r²SCAN relaxation and single point, in our DFT code, 4 runs (154 atoms): 345 to 589 s each on 8 vCPUs (AMD EPYC, Intel Xeon).", "HSE06 relaxation and single point, in our DFT code, 4 runs (154 atoms): 21 to 27 s each on one H100.", "the whole cell's rough r²SCAN force constants, by finite differences, in our DFT code, 7 runs (154 atoms): 142 to 190 s each on one H100.", "single points in r²SCAN, HSE06, DD-PBE0, HISS, with the search for lower states, in our DFT code, 2 runs (154 atoms): 51 to 53 s each on one H100."]}